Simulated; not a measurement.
{"series": "The (111) films of NiAl (CsCl type) with both faces ending in Al", "what_changes": "the thickness", "about": "These values are gathered from the members' own records, and the series may have further members that aren't given here. A pair of members is compared in the methods that have both. The methods disagree on it if two put it in opposite orders, each by more than any stated margin, and it's otherwise too close to tell if one is within that margin. Signs are counted likewise. A percentage is null where the mean size is within the margin. Agreement between methods doesn't show that they're right.", "quantities": [{"quantity": "the ballistic conductance per area along [10-1], in 1/(fΩ m²)", "methods_and_checks": ["Plane-wave DFT in VASP, for perfect, free-standing cuts through the crystal, relaxed in r²SCAN in their shortest repeat, and scaled to each other method's lattice. Sizes are nominal. The ballistic conductance counts the open channels at 300 K, and isn't a resistivity. It hasn't been checked against measurements."], "members": [{"member": "0.41 nm, of Al3Ni2", "r²SCAN": 0.927, "PBEsol": 0.93, "RPBE": 0.911}, {"member": "0.74 nm, of Al5Ni4", "r²SCAN": 0.941, "PBEsol": 0.997, "RPBE": 0.997}, {"member": "1.07 nm, of Al7Ni6", "r²SCAN": 0.709, "PBEsol": 0.712, "RPBE": 0.689}, {"member": "1.73 nm, of Al11Ni10", "r²SCAN": 0.706, "PBEsol": 0.723, "RPBE": 0.712}, {"member": "3.06 nm, of Al19Ni18", "r²SCAN": 0.712, "PBEsol": 0.716, "RPBE": 0.711}], "agreement": {"margin": 0.03, "all methods": {"on_each_member's_sign": {"agree": 5, "disagree": 0}, "on_each_pair's_order": {"agree": 6, "disagree": 0, "too_close_to_tell": 4}}, "PBEsol against r²SCAN": {"on_each_member's_sign": {"agree": 5, "disagree": 0}, "on_each_pair's_order": {"agree": 6, "disagree": 0, "too_close_to_tell": 4}, "mean_difference": 0.0166, "mean_absolute_difference_as_percent_of_the_mean_size": 2.1, "mean_absolute_difference_in_changes_between_members_as_percent_of_their_mean_size": 17.4}, "RPBE against r²SCAN": {"on_each_member's_sign": {"agree": 5, "disagree": 0}, "on_each_pair's_order": {"agree": 6, "disagree": 0, "too_close_to_tell": 4}, "mean_difference": 0.005, "mean_absolute_difference_as_percent_of_the_mean_size": 2.5, "mean_absolute_difference_in_changes_between_members_as_percent_of_their_mean_size": 25.3}}}, {"quantity": "the ballistic conductance per area along [1-21], in 1/(fΩ m²)", "methods_and_checks": ["Plane-wave DFT in VASP, for perfect, free-standing cuts through the crystal, relaxed in r²SCAN in their shortest repeat, and scaled to each other method's lattice. Sizes are nominal. The ballistic conductance counts the open channels at 300 K, and isn't a resistivity. It hasn't been checked against measurements."], "members": [{"member": "0.41 nm, of Al3Ni2", "r²SCAN": 0.922, "PBEsol": 0.927, "RPBE": 0.908}, {"member": "0.74 nm, of Al5Ni4", "r²SCAN": 0.941, "PBEsol": 0.992, "RPBE": 0.988}, {"member": "1.07 nm, of Al7Ni6", "r²SCAN": 0.715, "PBEsol": 0.715, "RPBE": 0.696}, {"member": "1.73 nm, of Al11Ni10", "r²SCAN": 0.703, "PBEsol": 0.718, "RPBE": 0.717}, {"member": "3.06 nm, of Al19Ni18", "r²SCAN": 0.711, "PBEsol": 0.717, "RPBE": 0.716}], "agreement": {"margin": 0.03, "all methods": {"on_each_member's_sign": {"agree": 5, "disagree": 0}, "on_each_pair's_order": {"agree": 6, "disagree": 0, "too_close_to_tell": 4}}, "PBEsol against r²SCAN": {"on_each_member's_sign": {"agree": 5, "disagree": 0}, "on_each_pair's_order": {"agree": 6, "disagree": 0, "too_close_to_tell": 4}, "mean_difference": 0.0154, "mean_absolute_difference_as_percent_of_the_mean_size": 1.9, "mean_absolute_difference_in_changes_between_members_as_percent_of_their_mean_size": 16.3}, "RPBE against r²SCAN": {"on_each_member's_sign": {"agree": 5, "disagree": 0}, "on_each_pair's_order": {"agree": 6, "disagree": 0, "too_close_to_tell": 4}, "mean_difference": 0.0066, "mean_absolute_difference_as_percent_of_the_mean_size": 2.5, "mean_absolute_difference_in_changes_between_members_as_percent_of_their_mean_size": 23.3}}}, {"quantity": "the excess energy over the bulk and any surplus element, for the nominal surface, as a mean of both faces, in J/m²", "methods_and_checks": ["Plane-wave DFT in VASP, for perfect, free-standing cuts through the crystal, relaxed in r²SCAN in their shortest repeat, and scaled to each other method's lattice. Sizes are nominal. The ballistic conductance counts the open channels at 300 K, and isn't a resistivity. It hasn't been checked against measurements."], "members": [{"member": "0.41 nm, of Al3Ni2", "r²SCAN": 1.55, "PBEsol": 1.58, "RPBE": 1.3}, {"member": "0.74 nm, of Al5Ni4", "r²SCAN": 1.67, "PBEsol": 1.69, "RPBE": 1.39}, {"member": "1.07 nm, of Al7Ni6", "r²SCAN": 1.6, "PBEsol": 1.63, "RPBE": 1.34}, {"member": "1.73 nm, of Al11Ni10", "r²SCAN": 1.64, "PBEsol": 1.67, "RPBE": 1.38}, {"member": "3.06 nm, of Al19Ni18", "r²SCAN": 1.63, "PBEsol": 1.66, "RPBE": 1.37}], "agreement": {"margin": 0.03, "all methods": {"on_each_member's_sign": {"agree": 5, "disagree": 0}, "on_each_pair's_order": {"agree": 6, "disagree": 0, "too_close_to_tell": 4}}, "PBEsol against r²SCAN": {"on_each_member's_sign": {"agree": 5, "disagree": 0}, "on_each_pair's_order": {"agree": 6, "disagree": 0, "too_close_to_tell": 4}, "mean_difference": 0.028, "mean_absolute_difference_as_percent_of_the_mean_size": 1.7, "mean_absolute_difference_in_changes_between_members_as_percent_of_their_mean_size": 7.1}, "RPBE against r²SCAN": {"on_each_member's_sign": {"agree": 5, "disagree": 0}, "on_each_pair's_order": {"agree": 6, "disagree": 0, "too_close_to_tell": 4}, "mean_difference": -0.262, "mean_absolute_difference_as_percent_of_the_mean_size": 16.2, "mean_absolute_difference_in_changes_between_members_as_percent_of_their_mean_size": 21.4}}}]}